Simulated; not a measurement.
{"reaction": "SiH(CH3)3 + HBr → SiBr(CH3)3 + H2", "what": "Protolysis in the gas: the Br of HBr takes the place of H on Si, and that leaves with its H.", "about": "One reaction of two uncharged molecules in the gas. The first is a precursor for atomic layer or chemical vapour deposition, a fragment of one or the product of its earlier exchanges, and the other a co-reactant, etchant, by-product or radical that it may meet. Such reactions run where doses overlap, and are only analogues of those on a surface. The reaction was listed by rule, so the same pair may react faster in another way, and its molecules may never have been made. Each is taken as a monomer, though some, such as BH3 and many of Al's, dimerise. Formulas show which atoms are joined, and no multiple bonds.", "method": {"program": "PySCF 2.15.1, in Gaussian basis sets with density fitting. Elements beyond Kr have scalar-relativistic core potentials, and lighter ones no relativity.", "search": "The learned potential OrbMol-v2 searched each molecule's shapes, conformers and spins. It sought the path from random guesses with the bonds half made, and by drawing the free molecules together, and followed each saddle down on both sides. Isomers of one complex are taken to interconvert freely.", "structures": "The lowest few forms of each molecule and the lowest path's saddles were relaxed in ωB97X-D3(BJ), in def2-TZVP with def2-SVP on C and H. So were that path's intermediates, and the reactants' complex and the deepest one where the potential binds them by over 34 kJ/mol, in one whole spin. That functional also gave the harmonic vibrations (by finite differences), the dipoles, the Mayer bond orders and the Hirshfeld charges, whose free atoms are spherical, spin-restricted Hartree–Fock ones.", "energies": "Single points on those structures in def2-TZVPD, with no counterpoise correction. ωB97M-V is the main method, and each molecule has the spin that is lowest in it. Open shells are unrestricted, and so is a singlet saddle, pair's complex or molecule with a partly filled d shell, where ωB97X-D3(BJ) finds that lower. Those states were tested for stability only in that functional, from which the others start. The d⁰ molecules of Cr, Ru and Os were tested too, unless a doubt says otherwise, but are taken as open shells only where all four functionals prefer that by 8 kJ/mol or more, since exact exchange favours it. Other singlet molecules are restricted and untested. r²SCAN has no exact exchange, and usually puts barriers too low. Spin–orbit coupling is left out, but for the levels of free O, OH and halogen atoms, which are from separate first-order PBE0 runs in our DFT code.", "CCSD(T)": "On restricted Hartree–Fock orbitals with a frozen core, in def2-TZVPP, plus MP2's change on going to def2-QZVPP. It isn't extrapolated to a complete basis. Transition metals' outer s and p shells, and the d shells of Ga to Br and In to I, are correlated in these valence bases with no counterpoise correction, which overbinds their saddles and complexes (by up to 26 kJ/mol, or 39%, in a few tests in MP2).", "thermal_terms": "Ideal gases at 1 bar, of rigid rotors with unscaled harmonic vibrations, each in one conformer. The entropy of modes under about 100 cm⁻¹ is damped by Grimme's formula. All the methods share these terms.", "rates": "Transition-state theory from the free reactants over each saddle, with Eckart's tunnelling. That is in series with their meeting, as hard spheres 5 Å across, and with the products' parting, by detailed balance with such a meeting (or for a single product, with its falling apart at kT/h). They're forward rates, in the limit of high pressure, with any complex in a steady state. An error of 10 kJ/mol changes one eightfold at 300 °C. The shared entropies' error can be tenfold too, and isn't in the spread."}, "known_errors": ["Against measurements on small molecules, ωB97M-V missed three of our five marks. Its reaction enthalpies are off by 7 kJ/mol on average (8%) in 27 cases with no transition metal, which passed, and by 20 (24%) in 14 with one, which missed. Its 16 rates of abstraction are off threefold on average, which passed. Its 12 other rates are off twentyfold, and their changes between like cases by 106%, which missed. The worst are its only two of transition metals: Ti(NMe2)4 with NH3 is ten million times too slow, for no known reason, and Fe(CO)4 with H2, which changes spin, 20,000 times too fast. Its 20 activation energies are off by 7 kJ/mol (42%), which missed. In that order CCSD(T), which lacks that Ti case, is off by 6%, 16%, elevenfold, eightfold and 21%. Four more cases have no calculated rate. Nearly all the rates are of silanes and germanes, and none is of Mo, W, Ru, Rh or Ir, nor of an exchange between centres, a silylation, an addition to an oxo or a transfer of O.", "In 47 random cases with a rate, most of them small, a separate search from other random starts gave one over ten times higher in 1 (2%), by 300,000 times, and over ten times lower in 2.", "DFT refines only the potential's lowest saddle for a stage, unless that fails. "], "molecules": {"SiH(CH3)3": {"spin": "singlet", "reacting_bonds": ["Si–H 1.49 Å, order 0.94"], "charges_e": ["Si +0.36"], "dipole_D": 0.64, "symmetry_number": 3}, "HBr": {"spin": "singlet", "reacting_bonds": ["H–Br 1.42 Å, order 0.99"], "dipole_D": 0.95, "symmetry_number": 1}, "SiBr(CH3)3": {"spin": "singlet", "reacting_bonds": ["Si–Br 2.24 Å, order 1.06"], "charges_e": ["Si +0.37"], "dipole_D": 2.55, "symmetry_number": 3}, "H2": {"spin": "singlet", "reacting_bonds": ["H–H 0.76 Å, order 1.00"], "dipole_D": 0.0, "symmetry_number": 2}}, "reaction_enthalpy_at_298_K_kJ_mol": {"ωB97M-V": -99.6, "PW6B95-D3(BJ)": -99.8, "PBE0-D3(BJ)": -99.5, "r²SCAN-D4": -103.5, "CCSD(T)": -98.2, "range": "5.3 kJ/mol, 5% of their mean size", "signs": "agree"}, "of_which_zero_point_kJ_mol": -7.4, "reaction_entropy_at_298_K_J_mol_K": -26.2, "ωB97M-V_reaction_free_energy_at_1_bar_kJ_mol": {"100 °C": -89.9, "200 °C": -87.6, "300 °C": -85.7, "400 °C": -83.8}, "paths": [{"whole_spin": "singlet", "tries": 128, "path": "The lowest found. A lower one may exist.", "stages": [{"saddle_between": "the reactants' complex and the products' complex, by descents on the potential, whose saddle is like this one", "imaginary_mode_cm-1": "525i", "enthalpy_over_the_free_reactants_at_298_K_kJ_mol": {"ωB97M-V": 115.3, "PW6B95-D3(BJ)": 109.4, "PBE0-D3(BJ)": 101.9, "r²SCAN-D4": 99.7, "CCSD(T)": 125.3, "range": "25.6 kJ/mol, 23% of their mean size", "signs": "agree"}, "of_which_zero_point_kJ_mol": 5.4, "entropy_at_298_K_J_mol_K": -139.5, "parting": ["Si–H 1.79 Å, order 0.32", "H–Br 1.99 Å, order 0.19"], "forming": ["Si–Br 2.82 Å, order 0.47", "H–H 0.85 Å, order 0.56"], "other_bonds_between_the_two": ["Si–H 1.86 Å, order 0.21"], "charge_on_the_first_reactants_atoms_e": 0.32, "structure_Å": "C 0.00 0.00 0.00; H -1.08 -0.22 -0.04; H 0.46 -0.49 -0.87; H 0.18 1.08 -0.08; Si 0.75 -0.64 1.56; H 2.00 -1.90 1.31; C -0.15 -0.79 3.17; H 0.00 0.13 3.76; H -1.22 -0.97 3.00; H 0.24 -1.64 3.74; C 2.31 0.36 1.89; H 2.97 0.41 1.01; H 2.88 -0.03 2.74; H 2.00 1.39 2.13; Br -0.54 -3.06 0.90; H 1.31 -2.38 1.16"}]}], "rates": {"°C": [100, 200, 300, 400], "log10_rate_constant_cm3_per_molecule_and_s": {"ωB97M-V": [-29.8, -26.2, -23.8, -22.1], "PW6B95-D3(BJ)": [-28.9, -25.5, -23.3, -21.7], "PBE0-D3(BJ)": [-27.9, -24.7, -22.6, -21.1], "r²SCAN-D4": [-27.6, -24.5, -22.4, -20.9], "CCSD(T)": [-31.2, -27.3, -24.7, -22.9], "range": [3.6, 2.8, 2.3, 2.0]}, "ωB97M-V_log10_chance_per_collision": [-20.3, -16.8, -14.5, -12.8], "ωB97M-V_limited_at_300_°C_by": "a saddle", "ωB97M-V_tunnelling_factor_at_the_highest_saddle": [1.2, 1.1, 1.1, 1.1]}, "run_times": ["search over shapes, conformers and spins, with the learned potential OrbMol-v2, 4 runs (2 to 14 atoms): 12 to 24 s each on 4 vCPUs (AMD EPYC, Intel Xeon).", "ωB97X-D3(BJ) relaxations and vibrations, and single points in four functionals, in PySCF, 3 runs (2 to 14 atoms): 8 to 213 s each on 4 vCPUs (AMD EPYC).", "ωB97X-D3(BJ) relaxations and vibrations, and single points in four functionals, in PySCF (14 atoms): 256 s on 8 vCPUs (AMD EPYC).", "search for a reaction's path, with the learned potential OrbMol-v2, 2 runs (16 atoms): 356 to 377 s each on 16 vCPUs (AMD EPYC).", "ωB97X-D3(BJ) saddle search and vibrations, and single points in four functionals, in PySCF (16 atoms): 440 s on 8 vCPUs (AMD EPYC).", "CCSD(T) in a triple-zeta basis, and MP2 in that and a quadruple-zeta one, in PySCF, 2 runs (14 to 16 atoms): 935 to 2,072 s each on 16 vCPUs (AMD EPYC).", "CCSD(T) in a triple-zeta basis, and MP2 in that and a quadruple-zeta one, in PySCF (14 atoms): 525 s on 8 vCPUs (Intel Xeon).", "CCSD(T) in a triple-zeta basis, and MP2 in that and a quadruple-zeta one, in PySCF, 2 runs (2 atoms): 4 to 6 s each on 4 vCPUs (AMD EPYC)."]}